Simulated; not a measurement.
{"formula": "Ag4CdSi2S7", "space_group": "Cc", "property": "elastic stiffness", "method": {"name": "r²SCAN, from the stresses under strains of about 1% with the atoms relaxed, at 0 K", "program": "dft", "known_error": "In our tests of r²SCAN on semiconductors and insulators without moments, the bulk modulus was typically 6% from the measured one (167 crystals), and the shear modulus 4%, mostly too high (57)."}, "notes": ["The constants are the independent ones, in Voigt's notation, with x along a and y in the plane of a and b.", "The first three moduli are a polycrystal's, as Hill's means of Reuss's and Voigt's bounds, and they give the sound speeds and the Debye temperature. The hydrostatic bulk modulus is a single crystal's, in the limit of zero pressure. The minimum conductivity is Cahill's estimate of what vibrations alone would carry in the same solid fully disordered, at high temperature, and isn't the crystal's.", "An elastically stable crystal can still have unstable vibrations.", "The remaining notes are on the crystal's structure and ground state.", "r²SCAN puts Cu's and Ag's filled d levels too high, so such a compound's gap is typically 0.6 to 1.1 eV too narrow, and can close."], "structure": {"cell": {"a": 17.219, "b": 6.712, "c": 10.566, "beta": 93.35}, "sites": [["Ag", "4a", 0, 0.1034, 0], ["Ag", "4a", 0.0675, 0.2875, 0.3618], ["Ag", "4a", 0.219, 0.3033, 0.077], ["Ag", "4a", 0.2705, 0.1688, 0.46], ["Cd", "4a", 0.426, 0.1659, 0.1719], ["Si", "4a", 0.1362, 0.1856, 0.7157], ["Si", "4a", 0.3457, 0.3276, 0.7883], ["S", "4a", 0.0475, 0.3237, 0.8185], ["S", "4a", 0.1088, 0.1121, 0.1717], ["S", "4a", 0.1591, 0.3472, 0.5535], ["S", "4a", 0.2416, 0.1769, 0.8528], ["S", "4a", 0.3173, 0.3661, 0.2633], ["S", "4a", 0.3861, 0.1952, 0.6218], ["S", "4a", 0.4312, 0.2795, 0.9381]], "relaxed_in": "r²SCAN", "starting_structure": "a guess, made by putting other elements into another crystal's structure, and relaxing or resizing it with learned potentials"}, "values": {"bulk_modulus_GPa": 51.8, "shear_modulus_GPa": 15.5, "young_modulus_GPa": 42.2, "poisson_ratio": 0.36, "elastically_stable": true, "elastic_constants_GPa": {"C11": 74.3, "C12": 36.6, "C13": 47.4, "C22": 65.5, "C23": 41.2, "C33": 82.7, "C44": 14.2, "C55": 19.0, "C66": 13.6, "C15": 5.3, "C25": -2.5, "C35": 6.9, "C46": 0.4}, "density_g_per_cm3": 4.49, "hydrostatic_bulk_modulus_GPa": 51.0, "bulk_modulus_bounds_GPa": [51.0, 52.5], "shear_modulus_bounds_GPa": [15.1, 15.8], "universal_anisotropy_index": 0.28, "bulk_over_shear_modulus": 3.35, "young_moduli_along_x_y_z_GPa": [42.9, 39.2, 44.1], "linear_compressibilities_along_x_y_z_per_TPa": [6.65, 8.96, 4.0], "longitudinal_sound_speed_km_per_s": 4.01, "transverse_sound_speed_km_per_s": 1.86, "mean_sound_speed_km_per_s": 2.09, "debye_temperature_K": 223, "minimum_lattice_thermal_conductivity_W_per_m_K": 0.55}, "ground_state": {"method": "r²SCAN", "program": "dft", "energy_above_hull_meV_per_atom": 5, "magnetic_order": "none"}, "run_times": {"this_property": ["r²SCAN relaxation in a fixed cell for the elastic constants, 9 runs (28 atoms, 36 k-points): from 41 s (4 steps) to 1.9 min (7 steps) on 16 vCPUs (AMD EPYC), summing to 11 min."]}}